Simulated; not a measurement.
{"formula": "ScPoI", "space_group": "Pmmn", "property": "band gap", "method": {"name": "HSE06, without phonons or spin–orbit coupling, but for the values that name the coupling", "program": "dft", "known_error": "We have no test against measurement on compounds of Po or At, and in our tests on 56 of Tl, Pb or Bi, HSE06 without spin–orbit coupling missed the measured gap by 0.5 eV on average, and was usually too wide."}, "notes": ["The change that spin–orbit coupling makes to the gap is from HSE06 made self-consistent with it.", "The gap with the coupling is the one to compare with measurement.", "In our tests on 16 gaps under 4 eV, HSE06 with the coupling was 0.2 eV narrower than measured on average, and it can be 1 eV narrower in an ionic crystal.", "Coordinates of k are in the reciprocal axes of the conventional cell.", "The remaining notes are on the crystal's structure and ground state.", "Nearly all the compounds of Po from which the hull is built are copies of like elements' compounds, so a missing competing phase is likelier than usual.", "The ground state's two gaps alone don't show whether spin–orbit coupling has inverted the bands."], "caution": "Some of these results are doubtful; see the notes after them.", "structure": {"origin_choice": 2, "cell": {"a": 4.12, "b": 5.991, "c": 8.464}, "sites": [["Sc", "2a", 0.25, 0.25, 0.1279], ["Po", "2b", 0.25, 0.75, 0.1288], ["I", "2b", 0.25, 0.75, 0.6315]], "relaxed_in": "r²SCAN+rVV10", "starting_structure": "a guess, made by putting other elements into another crystal's structure, with its cell estimated from like compounds, by learned potentials and a fit to DFT's volumes"}, "values": {"band_gap_eV": 1.01, "gap_type": "indirect", "valence_top_at": "Γ", "conduction_bottom_at": "zone-boundary point k = (0.5, 0, 0)", "least_direct_gap_eV": 1.06, "least_direct_gap_at": "Γ", "band_gap_with_spin_orbit_eV": 0.47, "least_direct_gap_with_spin_orbit_eV": 0.54}, "ground_state": {"method": "r²SCAN+rVV10", "program": "dft", "energy_above_hull_meV_per_atom": 11, "band_gap_eV": 0.61, "band_gap_with_spin_orbit_eV": 0.13, "magnetic_order": "none"}, "notes_on_the_results": {"notes": ["In so narrow a gap the coupling may have inverted the bands, which this calculation doesn't check."]}, "run_times": {"this_property": ["HSE06 single point with band energies, 2 runs (6 atoms): 26 s (108 k-points, bands at 4 k-points) and 29 s (54 k-points, bands at 5 k-points) on 16 vCPUs (Intel Xeon).", "HSE06+SOC single point with band energies, 2 runs (6 atoms, 54 k-points): 11 min (bands at 2 k-points) and 17 min (bands at 5 k-points) on 16 vCPUs (Intel Xeon).", "Together these used 7.5 vCPU-hours."]}}